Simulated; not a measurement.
{"material": "P2₁/m HfSe₃(001) on R-3m Th₃N₄(01-15)", "family": "junctions of semiconductors and insulators", "design": {"substrate": "Th3N4", "film": "HfSe3", "fit": 1}, "method": "One abrupt interface between two stoichiometric slabs in vacuum, at 0 K, with the film strained to the substrate. Indices are on the axes of each space group's standard setting. Each crystal was relaxed beforehand in r²SCAN+rVV10 in VASP. The learned potential PET-MAD ranked its faces and endings, and with D3 chose the arrangement, and but for magnetic metals and some other magnets set the film's thinning and inner displacements and each slab's far face, which DFT holds as they are. r²SCAN+rVV10 in our DFT code (PAW, 480 eV, dipole correction) relaxed up to 6 Å on each side of the interface, and the same atoms of each slab alone, for up to three pairs of endings. The values are those of the pair with the highest work of separation less the cost of its two cuts, which is the potential's less what the bare slabs gain in DFT. Band edges are those of the unstrained bulk crystals in HSE06, plus any spin–orbit shift from r²SCAN in VASP, lined up by the atoms' potentials in each slab's middle, and followed to the interface along any field there.", "check_against_measurements": {"summary": "The valence offsets were compared with published measurements on 103 pairs, whatever face was measured, and the conduction offsets on 40, many of them derived from measured gaps. They were 0.91 and 0.93 eV off (root mean square). Half of the valence offsets were within 0.38 eV, but 19 missed by over 1 eV, and the worst by 3.9 eV. Sorted afterwards, those with a face that is said to be made neutral by a partly filled plane, or with a warning of a field, did no better than predicting no change, and those with a gap of over 6 eV were about 1.2 eV off. The work and the dipole are unchecked. About a fifth of the library was added after this comparison: most of its magnets, ordered alloys and semimetals, every crystal of over 24 atoms, and those with Pr, Nd or a noble gas.", "properties": {"valence offset": {"bar": "missed, with a mean error in a change of 0.92 eV, against a bar of 0.35 and 1.76 for predicting no change", "least_change_taken_as_resolved": "0.95 eV"}, "conduction offset": {"bar": "missed, with a mean error in a change of 0.70 eV, against a bar of 0.35 and 1.42 for predicting no change", "least_change_taken_as_resolved": "0.95 eV"}}}, "known_limit": "Our DFT code often warns that a k-mesh, which is shifted off Γ, lacks the crystal's symmetry. For 107 bulk crystals with that warning, the HSE06 gaps were within 0.1 eV of VASP's. Its effect on the slabs is untested.", "warnings": ["Nothing tests how far the two crystals would react in time, or whether this interface could be grown. Other faces, endings or oxygen contents can give very different values."], "caution": "Some of these results are doubtful; see the notes after them.", "substrate": {"formula": "Th3N4", "space_group": "R-3m", "lattice_lengths_A": [3.872, 3.872, 27.299], "face": "(01-15)", "cells_in_the_ending": 1, "outer_planes_before_relaxing": "N, ThN at 0.6 Å, Th at 1.0 Å, ThN at 1.3 Å", "on_the_relaxed_bare_face": "each element's outermost atom lies at a depth of 0.0 Å for N and 0.6 Å for Th", "hse06_gap_eV": 2.23, "r2scan_rvv10_gap_without_spin_orbit_coupling_eV": 1.74, "spin_orbit_coupling_included": true, "bare_ionisation_energy_eV": 3.88, "bare_electron_affinity_eV": 1.64}, "film": {"formula": "HfSe3", "space_group": "P2_1/m", "lattice_lengths_A": [5.377, 3.723, 9.495], "face": "(001)", "cells_in_the_ending": 1, "outer_planes_before_relaxing": "Se₂, Hf at 1.6 Å, Se at 2.6 Å", "on_the_relaxed_bare_face": "each element's outermost atom lies at a depth of 0.0 Å for Se and 1.6 Å for Hf", "note": "The lattice lengths are the unstrained crystal's, and the bare levels the strained film's.", "hse06_gap_eV": 0.83, "r2scan_rvv10_gap_without_spin_orbit_coupling_eV": 0.45, "spin_orbit_coupling_included": true, "bare_ionisation_energy_eV": 5.73, "bare_electron_affinity_eV": 4.9}, "fit": "4 cells of HfSe₃(001) on 2 of Th₃N₄(01-15), with [010] along [2-1-10], in 82.7 Å² and 194 atoms; the film is strained by +4.0% and −0.7% in the plane and −1.1% along its normal", "values": {"valence_offset_eV": 0.01, "conduction_offset_eV": -1.4, "work_of_separation_J_per_m2": 0.72, "shortest_distance_across_A": 2.99, "interface_dipole_eV": 1.86, "alignment": "between types I and II, as the two valence edges are nearly level"}, "standard_errors": {}, "definitions": {"valence_offset_eV": "The film's valence edge less the substrate's.", "conduction_offset_eV": "The film's conduction edge less the substrate's.", "work_of_separation_J_per_m2": "The energy to part the interface into two relaxed slabs, with the film still strained.", "shortest_distance_across_A": "The shortest distance between an atom of the substrate and one of the film.", "interface_dipole_eV": "How far joining raises the film's levels against the substrate's, from where a common vacuum level puts them."}, "search": ["the learned potential PET-MAD, with D3's dispersion, relaxed 32 placings, and has a work of separation of 1.02 J/m² for this one", "Th₃N₄ ends, before relaxing and in one cell of its face, in N, ThN at 0.6 Å, Th at 1.0 Å, ThN at 1.3 Å", "HfSe₃ ends, before relaxing and in one cell of its face, in Se₂, Hf at 1.6 Å, Se at 2.6 Å"], "other_endings": [], "bonding": "shortest distance across 2.99 Å (Se–N, the film's atom first); contacts within 1.17 times their covalent radii and 0.7 Å of both atoms' shortest: Se–Th 12.1 per nm² at 3.13–3.76 Å", "structure": {"cell_A": [[3.872, 0.0, 0.0], [0.0, 21.358, 0.0], [0.0, 0.0, 60.48]], "symbols": "N N Th Th Th N N N N Th Th Th N N N N Th Th Th N N N N Th Th Th N N N N Th Th Th N N N N Th Th Th N N N N Th Th Th N N N N Th Th Th N N N N Th Th Th N N N N Th Th Th N N N N Th Th Th N N N N Th Th Th N N N N Th Th Th N N N N Th Th Th N N Se Se Hf Se Se Hf Se Se Se Se Hf Se Se Hf Se Se Se Se Hf Se Se Hf Se Se Se Se Hf Se Se Hf Se Se Se Se Hf Se Se Hf Se Se Se Se Hf Se Se Hf Se Se Se Se Hf Se Se Hf Se Se Se Se Hf Se Se Hf Se Se Se Se Hf Se Se Hf Se Se Se Se Hf Se Se Hf Se Se Se Se Hf Se Se Hf Se Se Se Se Hf Se Se Hf Se Se", "substrate_atoms": 98, "positions_from_the_learned_potential_A": [[1.92, 5.92, 7.4], [1.94, 9.59, 8.43], [3.86, 7.0, 7.95], [1.93, 0.26, 8.49], [1.92, 3.99, 8.62], [0.01, 2.03, 8.78], [3.86, 5.03, 9.24], [3.87, 7.67, 10.14], [1.94, 0.31, 10.74], [1.93, 8.81, 10.73], [3.87, 1.98, 11.14], [3.86, 5.69, 11.45], [1.93, 3.56, 11.37], [1.93, 6.75, 12.08], [1.94, 9.51, 12.97], [0.0, 2.06, 13.61], [3.87, 10.58, 13.62], [1.94, 3.66, 13.93], [1.94, 7.42, 14.25], [3.87, 5.26, 14.26], [3.87, 8.49, 14.9], [1.94, 0.58, 15.82], [1.94, 3.81, 16.46], [3.87, 1.66, 16.48], [3.87, 5.41, 16.79], [3.87, 9.17, 17.11], [1.94, 7.02, 17.12], [1.94, 10.25, 17.76], [0.0, 2.34, 18.68], [0.0, 5.57, 19.32], [1.94, 3.41, 19.33], [1.94, 7.17, 19.65], [3.87, 0.25, 19.97], [3.87, 8.77, 19.98], [1.94, 1.32, 20.62], [2.13, 4.07, 21.5], [2.05, 7.19, 22.02], [0.22, 5.13, 22.23], [3.84, 8.77, 22.49], [2.17, 1.95, 22.83], [1.9, 10.41, 22.74], [0.23, 3.09, 23.39], [0.45, 5.83, 24.42], [3.57, 8.85, 24.8], [2.4, 6.69, 25.32], [0.11, 21.15, 25.16], [0.5, 3.56, 25.66], [2.09, 1.2, 25.07], [2.43, 4.6, 26.07], [3.86, 16.6, 7.4], [3.87, 20.27, 8.43], [1.92, 17.68, 7.95], [3.87, 10.94, 8.49], [3.85, 14.67, 8.62], [1.95, 12.71, 8.78], [1.92, 15.71, 9.24], [1.93, 18.35, 10.14], [0.01, 10.99, 10.74], [3.86, 19.49, 10.73], [1.93, 12.65, 11.14], [1.93, 16.37, 11.45], [3.87, 14.24, 11.37], [3.86, 17.43, 12.08], [0.0, 20.18, 12.97], [1.94, 12.74, 13.61], [1.94, 21.26, 13.62], [3.87, 14.34, 13.93], [3.87, 18.1, 14.25], [1.94, 15.94, 14.26], [1.94, 19.17, 14.9], [0.0, 11.26, 15.82], [0.0, 14.49, 16.46], [1.94, 12.34, 16.48], [1.94, 16.09, 16.79], [1.94, 19.85, 17.11], [3.87, 17.69, 17.12], [3.87, 20.93, 17.76], [1.94, 13.02, 18.68], [1.94, 16.25, 19.32], [3.87, 14.09, 19.33], [3.87, 17.85, 19.65], [1.94, 10.93, 19.97], [1.94, 19.45, 19.98], [3.87, 12.0, 20.62], [3.68, 14.75, 21.5], [3.77, 17.87, 22.01], [1.71, 15.81, 22.24], [1.98, 19.45, 22.49], [3.63, 12.63, 22.83], [0.05, 21.09, 22.74], [1.7, 13.77, 23.39], [1.47, 16.51, 24.43], [2.26, 19.53, 24.79], [3.38, 17.36, 25.34], [1.85, 10.48, 25.16], [1.41, 14.22, 25.66], [3.73, 11.89, 25.08], [3.35, 15.27, 26.08], [2.9, 9.19, 53.07], [2.92, 12.17, 53.08], [0.97, 13.35, 51.51], [0.97, 10.68, 50.5], [2.91, 13.34, 49.57], [2.91, 10.67, 48.57], [0.97, 11.84, 46.99], [0.98, 9.5, 46.98], [2.9, 13.29, 43.76], [2.92, 10.96, 43.77], [0.97, 12.12, 42.18], [0.97, 9.45, 41.19], [2.91, 12.12, 40.25], [2.91, 9.45, 39.26], [0.97, 10.61, 37.68], [0.98, 13.62, 37.67], [2.9, 12.07, 34.45], [2.92, 9.73, 34.45], [0.97, 10.9, 32.87], [1.06, 13.55, 31.9], [2.95, 10.88, 30.93], [3.04, 13.52, 29.97], [1.1, 9.57, 28.27], [1.16, 12.28, 28.37], [2.9, 3.85, 53.07], [2.92, 6.83, 53.08], [0.97, 8.01, 51.51], [0.97, 5.34, 50.5], [2.91, 8.0, 49.57], [2.91, 5.33, 48.57], [0.97, 6.5, 46.99], [0.98, 4.16, 46.98], [2.9, 7.95, 43.76], [2.92, 5.62, 43.77], [0.97, 6.78, 42.18], [0.97, 4.11, 41.19], [2.91, 6.78, 40.25], [2.91, 4.11, 39.26], [0.97, 5.27, 37.68], [0.98, 8.28, 37.67], [2.9, 6.73, 34.45], [2.92, 4.39, 34.45], [0.97, 5.56, 32.87], [0.99, 8.23, 31.76], [2.88, 5.58, 30.97], [2.93, 8.25, 29.82], [0.81, 4.21, 28.66], [0.89, 6.89, 28.26], [2.9, 19.86, 53.07], [2.92, 1.49, 53.08], [0.97, 2.67, 51.51], [0.97, 21.35, 50.5], [2.91, 2.66, 49.57], [2.91, 21.35, 48.57], [0.97, 1.16, 46.99], [0.98, 20.18, 46.98], [2.9, 2.61, 43.76], [2.92, 0.28, 43.77], [0.97, 1.44, 42.18], [0.97, 20.13, 41.19], [2.91, 1.44, 40.25], [2.91, 20.13, 39.26], [0.97, 21.29, 37.68], [0.98, 2.94, 37.67], [2.9, 1.39, 34.45], [2.92, 20.41, 34.45], [0.97, 0.22, 32.87], [0.89, 2.87, 31.9], [2.87, 0.2, 30.93], [2.78, 2.85, 29.97], [0.85, 20.25, 28.27], [0.79, 1.61, 28.37], [2.9, 14.52, 53.07], [2.92, 17.51, 53.08], [0.97, 18.69, 51.51], [0.97, 16.01, 50.5], [2.91, 18.68, 49.57], [2.91, 16.01, 48.57], [0.97, 17.18, 46.99], [0.98, 14.84, 46.98], [2.9, 18.63, 43.76], [2.92, 16.29, 43.77], [0.97, 17.46, 42.18], [0.97, 14.79, 41.19], [2.91, 17.46, 40.25], [2.91, 14.79, 39.26], [0.97, 15.95, 37.68], [0.98, 18.96, 37.67], [2.9, 17.41, 34.45], [2.92, 15.07, 34.45], [0.97, 16.24, 32.87], [0.96, 18.91, 31.77], [2.94, 16.26, 30.97], [2.89, 18.92, 29.82], [1.13, 14.89, 28.66], [1.06, 17.56, 28.26]], "relaxed_positions_A": [[1.92, 5.92, 7.4], [1.94, 9.59, 8.43], [3.86, 7.0, 7.95], [1.93, 0.26, 8.49], [1.92, 3.99, 8.62], [0.01, 2.03, 8.78], [3.86, 5.03, 9.24], [3.87, 7.67, 10.14], [1.94, 0.31, 10.74], [1.93, 8.81, 10.73], [3.87, 1.98, 11.14], [3.86, 5.69, 11.45], [1.93, 3.56, 11.37], [1.93, 6.75, 12.08], [1.94, 9.51, 12.97], [0.0, 2.06, 13.61], [3.87, 10.58, 13.62], [1.94, 3.66, 13.93], [1.94, 7.42, 14.25], [3.87, 5.26, 14.26], [3.87, 8.49, 14.9], [1.94, 0.58, 15.82], [1.94, 3.81, 16.46], [3.87, 1.66, 16.48], [3.87, 5.41, 16.79], [3.87, 9.17, 17.11], [1.94, 7.02, 17.12], [1.94, 10.25, 17.76], [0.0, 2.34, 18.68], [0.0, 5.57, 19.32], [1.94, 3.41, 19.33], [1.94, 7.17, 19.65], [3.87, 0.25, 19.97], [3.87, 8.77, 19.98], [1.94, 1.32, 20.62], [2.03, 4.11, 21.5], [2.01, 7.25, 22.13], [0.1, 5.18, 22.22], [3.86, 8.84, 22.52], [2.06, 1.98, 22.86], [1.9, 10.49, 22.84], [0.13, 3.13, 23.43], [0.26, 5.87, 24.44], [3.67, 8.9, 24.89], [2.22, 6.81, 25.25], [0.08, 21.22, 25.25], [0.32, 3.65, 25.67], [2.06, 1.3, 25.15], [2.26, 4.73, 26.11], [3.86, 16.6, 7.4], [3.87, 20.27, 8.43], [1.92, 17.68, 7.95], [3.87, 10.94, 8.49], [3.85, 14.67, 8.62], [1.95, 12.71, 8.78], [1.92, 15.71, 9.24], [1.93, 18.35, 10.14], [0.01, 10.99, 10.74], [3.86, 19.49, 10.73], [1.93, 12.65, 11.14], [1.93, 16.37, 11.45], [3.87, 14.24, 11.37], [3.86, 17.43, 12.08], [0.0, 20.18, 12.97], [1.94, 12.74, 13.61], [1.94, 21.26, 13.62], [3.87, 14.34, 13.93], [3.87, 18.1, 14.25], [1.94, 15.94, 14.26], [1.94, 19.17, 14.9], [0.0, 11.26, 15.82], [0.0, 14.49, 16.46], [1.94, 12.34, 16.48], [1.94, 16.09, 16.79], [1.94, 19.85, 17.11], [3.87, 17.69, 17.12], [3.87, 20.93, 17.76], [1.94, 13.02, 18.68], [1.94, 16.25, 19.32], [3.87, 14.09, 19.33], [3.87, 17.85, 19.65], [1.94, 10.93, 19.97], [1.94, 19.45, 19.98], [3.87, 12.0, 20.62], [3.78, 14.79, 21.5], [3.8, 17.93, 22.14], [1.83, 15.86, 22.22], [1.95, 19.51, 22.52], [3.74, 12.65, 22.86], [0.04, 21.17, 22.84], [1.81, 13.81, 23.43], [1.67, 16.55, 24.44], [2.15, 19.58, 24.9], [3.59, 17.49, 25.25], [1.86, 10.54, 25.25], [1.62, 14.33, 25.67], [3.75, 11.98, 25.15], [3.55, 15.41, 26.11], [2.9, 9.24, 53.17], [2.91, 12.23, 53.19], [0.97, 13.4, 51.61], [0.97, 10.73, 50.6], [2.91, 13.39, 49.67], [2.91, 10.72, 48.67], [0.97, 11.89, 47.1], [0.97, 9.56, 47.08], [2.9, 13.34, 43.86], [2.92, 11.01, 43.87], [0.97, 12.17, 42.29], [0.97, 9.5, 41.29], [2.91, 12.17, 40.35], [2.91, 9.5, 39.36], [0.97, 10.67, 37.78], [0.97, 13.67, 37.77], [2.9, 12.12, 34.55], [2.92, 9.79, 34.56], [0.97, 10.95, 32.97], [1.04, 13.61, 32.0], [2.94, 10.94, 31.04], [3.01, 13.6, 30.05], [1.05, 9.61, 28.41], [1.12, 12.35, 28.46], [2.9, 3.9, 53.17], [2.91, 6.89, 53.19], [0.97, 8.06, 51.61], [0.97, 5.39, 50.6], [2.91, 8.05, 49.67], [2.91, 5.38, 48.67], [0.97, 6.55, 47.1], [0.97, 4.22, 47.08], [2.9, 8.0, 43.86], [2.92, 5.67, 43.87], [0.97, 6.83, 42.29], [0.97, 4.16, 41.29], [2.91, 6.83, 40.35], [2.91, 4.16, 39.36], [0.97, 5.33, 37.78], [0.97, 8.33, 37.77], [2.9, 6.78, 34.55], [2.92, 4.45, 34.56], [0.97, 5.61, 32.97], [0.98, 8.28, 31.9], [2.88, 5.63, 31.07], [2.92, 8.29, 29.94], [0.83, 4.27, 28.71], [0.94, 6.96, 28.41], [2.9, 19.92, 53.17], [2.91, 1.55, 53.19], [0.97, 2.72, 51.61], [0.97, 21.41, 50.6], [2.91, 2.71, 49.67], [2.91, 21.4, 48.67], [0.97, 1.21, 47.1], [0.97, 20.24, 47.08], [2.9, 2.66, 43.86], [2.92, 0.33, 43.87], [0.97, 1.49, 42.29], [0.97, 20.18, 41.29], [2.91, 1.49, 40.35], [2.91, 20.18, 39.36], [0.97, 21.35, 37.78], [0.97, 3.0, 37.77], [2.9, 1.44, 34.55], [2.92, 20.47, 34.56], [0.97, 0.27, 32.97], [0.9, 2.93, 32.0], [2.87, 0.26, 31.04], [2.8, 2.92, 30.05], [0.9, 20.29, 28.41], [0.82, 1.67, 28.46], [2.9, 14.58, 53.17], [2.91, 17.57, 53.19], [0.97, 18.74, 51.61], [0.97, 16.07, 50.6], [2.91, 18.73, 49.67], [2.91, 16.06, 48.67], [0.97, 17.23, 47.1], [0.97, 14.9, 47.08], [2.9, 18.68, 43.86], [2.92, 16.35, 43.87], [0.97, 17.51, 42.29], [0.97, 14.84, 41.29], [2.91, 17.51, 40.35], [2.91, 14.84, 39.36], [0.97, 16.01, 37.78], [0.97, 19.01, 37.77], [2.9, 17.46, 34.55], [2.92, 15.13, 34.56], [0.97, 16.29, 32.97], [0.96, 18.96, 31.9], [2.93, 16.31, 31.07], [2.89, 18.97, 29.94], [1.11, 14.95, 28.7], [1.0, 17.64, 28.41]], "largest_force_eV_per_A": 0.056}, "notes_on_the_results": {"warnings": ["The joined cell has next to no gap in r²SCAN, so the offsets depend on how the states there are filled."]}, "run_times": ["structure search with the learned potential PET-MAD and D3 (194 atoms): 329 s on 16 vCPUs (AMD EPYC).", "r²SCAN+rVV10 potentials and edges of a bulk crystal in our DFT code, 2 runs (7 to 8 atoms): 6 s each on 16 vCPUs (AMD EPYC).", "HSE06 band edges of a bulk crystal in our DFT code, 2 runs (7 to 8 atoms): 7 to 15 s each on 16 vCPUs (AMD EPYC).", "r²SCAN+rVV10 relaxation of a slab in our DFT code, 3 runs (96 to 194 atoms): 394 to 3,161 s each on 16 vCPUs (Intel Xeon).", "r²SCAN+rVV10 single point of a slab in our DFT code (194 atoms): 483 s on 60 vCPUs (Intel Xeon).", "r²SCAN+rVV10 single point of a slab in our DFT code, 2 runs (96 to 98 atoms): 126 to 275 s each on 16 vCPUs (Intel Xeon)."]}